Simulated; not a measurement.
{"series": "Pairs of a vacancy of O with a defect on a site of Hf in polar Hf0.5Zr0.5O2 with its cations ordered, at the charge +1", "what_changes": "the partner", "about": "These values are gathered from the members' own records, and the series may have further members that aren't given here. A pair of members is compared in the methods that have both. The methods disagree on it if two put it in opposite orders, each by more than any stated margin, and it's otherwise too close to tell if one is within that margin. Signs are counted likewise. A percentage is null where the mean size is within the margin. Agreement between methods doesn't show that they're right.", "quantities": [{"quantity": "the relaxation volume with the Fermi level tied to the conduction band's edge, in Å³", "methods_and_checks": ["Plane-wave PAW DFT, from supercells' stresses, with each method on its own lattice. Against measurements, and as a share of their mean size, HSE06 missed the volumes of 12 dopants in Si, Ge, GaAs and diamond by 20% on average, the pressure shifts of 16 levels in Si, Ge, GaAs and InP by 19%, and the traceless dipoles of 6 defects in Si and diamond by 26%, with every clear sign right. Most of those levels' shifts are largely the band's own. No other host was checked, and so no oxide or nitride."], "members": [{"member": "Al on a site of Hf", "HSE06": 1.7, "DD-r²SCAN": 1.7, "r²SCAN": 1.9}, {"member": "Ga on a site of Hf", "HSE06": -1.4, "DD-r²SCAN": -1.2, "r²SCAN": -0.9}, {"member": "La on a site of Hf", "HSE06": 10.8, "DD-r²SCAN": 10.9, "r²SCAN": 11.1}, {"member": "Sc on a site of Hf", "HSE06": 2.2, "DD-r²SCAN": 2.6, "r²SCAN": 2.7}, {"member": "Ta on a site of Hf", "HSE06": -3.5, "DD-r²SCAN": -3.0, "r²SCAN": -3.1}, {"member": "Y on a site of Hf", "HSE06": 7.1, "DD-r²SCAN": 7.7, "r²SCAN": 7.8}], "agreement": {"margin": 0.7, "all methods": {"on_each_member's_sign": {"agree": 6, "disagree": 0}, "on_each_pair's_order": {"agree": 14, "disagree": 0, "too_close_to_tell": 1}}, "DD-r²SCAN against HSE06": {"on_each_member's_sign": {"agree": 6, "disagree": 0}, "on_each_pair's_order": {"agree": 14, "disagree": 0, "too_close_to_tell": 1}, "mean_difference": 0.3, "mean_absolute_difference_as_percent_of_the_mean_size": 6.7, "mean_absolute_difference_in_changes_between_members_as_percent_of_their_mean_size": 4.5}, "r²SCAN against HSE06": {"on_each_member's_sign": {"agree": 6, "disagree": 0}, "on_each_pair's_order": {"agree": 14, "disagree": 0, "too_close_to_tell": 1}, "mean_difference": 0.433, "mean_absolute_difference_as_percent_of_the_mean_size": 9.7, "mean_absolute_difference_in_changes_between_members_as_percent_of_their_mean_size": 3.3}}}]}